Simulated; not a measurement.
{"formula": "NaBa2ReN4", "space_group": "P2_1/m", "property": "band gap", "method": {"name": "HSE06, without phonons or spin–orbit coupling, but for the values that name the coupling", "program": "dft", "known_error": "In our tests on 150 semiconductors to which it gave 1 to 4 eV, HSE06 missed the measured gap by 0.3 eV on average, and was up to about 1 eV too narrow in ionic ones."}, "notes": ["The change that spin–orbit coupling makes to the gap is from HSE06 made self-consistent with it.", "Coordinates of k are in the reciprocal axes of the conventional cell."], "values": {"band_gap_eV": 3.2, "gap_type": "direct", "valence_top_at": "Γ", "conduction_bottom_at": "Γ", "least_direct_gap_eV": 3.2, "band_gap_with_spin_orbit_eV": 3.2, "gap_type_with_spin_orbit": "indirect, but nearly direct", "least_direct_gap_with_spin_orbit_eV": 3.21}, "structure": {"cell": {"a": 6.477, "b": 6.118, "c": 7.565, "beta": 102.63}, "sites": [["Na", "2e", 0.2226, 0.25, 0.2982], ["Ba", "2e", 0.7514, 0.25, 0.4611], ["Ba", "2e", 0.7568, 0.25, 0.9625], ["Re", "2e", 0.2188, 0.25, 0.7865], ["N", "2e", 0.3554, 0.25, 0.0222], ["N", "2e", 0.4098, 0.25, 0.6399], ["N", "4f", 0.0464, 0.0131, 0.7404]], "relaxed_in": "r²SCAN", "starting_structure": "a guess, made by putting other elements into another crystal's structure, and relaxing or resizing it with learned potentials"}, "ground_state": {"method": "r²SCAN", "program": "dft", "energy_above_hull_meV_per_atom": 0, "band_gap_eV": 2.55, "band_gap_with_spin_orbit_eV": 2.55, "magnetic_order": "none"}, "notes_on_the_results": {"notes": ["The valence bands are as high at a point near k = (0.53, 0, −0.32), to within 0.01 eV."]}, "run_times": {"this_property": ["HSE06 single point with band energies, 2 runs (16 atoms): 6 s (18 k-points, bands at 1 k-point) and 36 s (36 k-points, bands at 10 k-points) on 16 vCPUs.", "HSE06+SOC single point with band energies (16 atoms, 18 k-points, bands at 1 k-point): 1.9 min on 16 vCPUs (Intel Xeon).", "Together these used 42 vCPU-minutes."]}}